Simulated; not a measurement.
{"series": "Adsorption of the compounds SiX4 on Si₀.₅Ge₀.₅(100)-(2×1), with one H on each dimer atom", "what_changes": "the ligands", "about": "These values are gathered from the members' own records, and the series may have further members that aren't given here. A pair of members is compared in the methods that have both. The methods disagree on it if two put it in opposite orders, each by more than any stated margin, and it's otherwise too close to tell if one is within that margin. Signs are counted likewise. A percentage is null where the mean size is within the margin. Agreement between methods doesn't show that they're right.", "quantities": [{"quantity": "adsorption energy, in eV", "methods_and_checks": ["Plane-wave PAW DFT, with one adsorbate in a periodic slab's cell. A learned potential proposed the poses, r²SCAN+rVV10 relaxed the best, and the other functionals took its lowest structure, which they relaxed again on metals and left as it was elsewhere, so another form may be lower in them. Each value is for the lowest structure found in which the adsorbate stays whole, counted from the clean slab and the free adsorbate, and is negative for binding. A member that reacted in every start, or in effect in its lowest structure, is missing. Reactions weren't searched for and no barrier was calculated, so a member with no remark on a lower product may be only metastable too. Members can also differ in their cell, as each one's coverage shows, and unlike surfaces in their slab's thickness and in how fully they're ended."], "members": [{"member": "SiH4", "note": "0.8 per nm²; no bond to the surface; its class is unchecked against measurements", "r²SCAN+rVV10": -0.2, "rev-vdW-DF2": -0.2, "RPBE-D3": -0.2, "HSE06-D3": -0.31, "ωB97M-V": -0.28}, {"member": "SiF4", "note": "0.8 per nm²; no bond to the surface; its class is unchecked against measurements", "r²SCAN+rVV10": -0.26, "rev-vdW-DF2": -0.19, "RPBE-D3": -0.19, "HSE06-D3": -0.28, "ωB97M-V": -0.27}, {"member": "SiCl4", "note": "0.8 per nm²; no bond to the surface; its class is unchecked against measurements", "r²SCAN+rVV10": -0.32, "rev-vdW-DF2": -0.3, "RPBE-D3": -0.31, "HSE06-D3": -0.49, "ωB97M-V": -0.43}, {"member": "SiBr4", "note": "0.8 per nm²; no bond to the surface; its class is unchecked against measurements", "r²SCAN+rVV10": -0.38, "rev-vdW-DF2": -0.36, "RPBE-D3": -0.41, "HSE06-D3": -0.62, "ωB97M-V": -0.51}, {"member": "SiI4", "note": "0.8 per nm²; no bond to the surface; its class is unchecked against measurements", "r²SCAN+rVV10": -0.48, "rev-vdW-DF2": -0.46, "RPBE-D3": -0.54, "HSE06-D3": -0.8, "ωB97M-V": -0.63}, {"member": "SiMe4", "note": "0.8 per nm²; no bond to the surface; its class is unchecked against measurements", "r²SCAN+rVV10": -0.3, "rev-vdW-DF2": -0.3, "RPBE-D3": -0.32, "HSE06-D3": -0.42, "ωB97M-V": -0.38}, {"member": "Si(OEt)4", "note": "0.8 per nm²; no bond to the surface; its class is unchecked against measurements", "r²SCAN+rVV10": -0.58, "rev-vdW-DF2": -0.54, "RPBE-D3": -0.55, "HSE06-D3": -0.71, "ωB97M-V": -0.72}], "agreement": {"margin": 0.05, "all methods": {"on_each_member's_sign": {"agree": 7, "disagree": 0}, "on_each_pair's_order": {"agree": 17, "disagree": 1, "too_close_to_tell": 3}}, "rev-vdW-DF2 against r²SCAN+rVV10": {"on_each_member's_sign": {"agree": 7, "disagree": 0}, "on_each_pair's_order": {"agree": 18, "disagree": 0, "too_close_to_tell": 3}, "mean_difference": 0.0243, "mean_absolute_difference_as_percent_of_the_mean_size": 6.7, "mean_absolute_difference_in_changes_between_members_as_percent_of_their_mean_size": 17.5}, "RPBE-D3 against r²SCAN+rVV10": {"on_each_member's_sign": {"agree": 7, "disagree": 0}, "on_each_pair's_order": {"agree": 17, "disagree": 0, "too_close_to_tell": 4}, "mean_difference": 0.0, "mean_absolute_difference_as_percent_of_the_mean_size": 8.7, "mean_absolute_difference_in_changes_between_members_as_percent_of_their_mean_size": 32.5}, "HSE06-D3 against r²SCAN+rVV10": {"on_each_member's_sign": {"agree": 7, "disagree": 0}, "on_each_pair's_order": {"agree": 17, "disagree": 1, "too_close_to_tell": 3}, "mean_difference": -0.159, "mean_absolute_difference_as_percent_of_the_mean_size": 44.0, "mean_absolute_difference_in_changes_between_members_as_percent_of_their_mean_size": 72.9}, "ωB97M-V against r²SCAN+rVV10": {"on_each_member's_sign": {"agree": 7, "disagree": 0}, "on_each_pair's_order": {"agree": 18, "disagree": 0, "too_close_to_tell": 3}, "mean_difference": -0.1, "mean_absolute_difference_as_percent_of_the_mean_size": 27.8, "mean_absolute_difference_in_changes_between_members_as_percent_of_their_mean_size": 35.5}}}]}